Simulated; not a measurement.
{"formula": "Y2ZnRhO6", "space_group": "P2_1/c", "property": "infrared spectrum", "method": {"name": "PBEsol+U (U = 3.5 eV on Rh), from the harmonic vibrations at Γ and the Born charges", "program": "dft", "known_error": "In our tests of r²SCAN on 200 measured infrared and Raman lines of 41 crystals, half of the frequencies were within 1.6% and nine in ten within 7%, soft ones worst, but no intensity was compared with a measurement; none of those tests was on a magnet or was in PBEsol+U."}, "notes": ["By symmetry, the optical modes are 12Ag + 12Bg, seen in Raman spectra alone; and 17Au + 16Bu, seen in infrared spectra alone.", "Only a few kinds of bond are examined in naming a mode's motion, so it may also stretch others.", "The lines are at their harmonic, transverse frequencies. Stability away from Γ wasn't calculated. Intensities are areas, averaged over directions and for a mole of the formula as it's written. A relative one has the largest as 100, and is null where symmetry forbids the line. Brackets give the direction of the field that is absorbed. Only the main shares of the kinetic energy are given.", "The remaining notes are on the crystal's structure and ground state.", "r²SCAN can choose the wrong magnetic order, or give one to a crystal that really has none."], "caution": "Some of these results are doubtful; see the notes after them.", "values": {"infrared_active_lines": 33, "strongest_line_cm-1": 457, "its_intensity_km_per_mol": 1265, "total_intensity_km_per_mol": 9226, "highest_polar_longitudinal_frequency_cm-1": 636, "lines": [{"frequency_cm-1": 73, "symmetry": "Au (∥ b)", "relative_intensity": 0, "raman_active": false, "kinetic_energy": "Y 52%, O 23%, Rh 19%"}, {"frequency_cm-1": 121, "symmetry": "Au (∥ b)", "relative_intensity": 1, "raman_active": false, "kinetic_energy": "Zn 55%, Y 38%"}, {"frequency_cm-1": 126, "symmetry": "Bg", "relative_intensity": null, "raman_active": true, "kinetic_energy": "Y 86%"}, {"frequency_cm-1": 135, "symmetry": "Bu (⊥ b)", "relative_intensity": 1, "raman_active": false, "kinetic_energy": "Zn 67%, Y 24%"}, {"frequency_cm-1": 136, "symmetry": "Bg", "relative_intensity": null, "raman_active": true, "kinetic_energy": "Y 62%, O 38%"}, {"frequency_cm-1": 137, "symmetry": "Ag", "relative_intensity": null, "raman_active": true, "kinetic_energy": "Y 90%"}, {"frequency_cm-1": 140, "symmetry": "Bu (⊥ b)", "relative_intensity": 11, "raman_active": false, "kinetic_energy": "Rh 45%, O 27%, Y 20%"}, {"frequency_cm-1": 143, "symmetry": "Au (∥ b)", "relative_intensity": 0, "raman_active": false, "kinetic_energy": "Zn 43%, Y 36%, Rh 17%"}, {"frequency_cm-1": 152, "symmetry": "Ag", "relative_intensity": null, "raman_active": true, "kinetic_energy": "Y 87%"}, {"frequency_cm-1": 163, "symmetry": "Au (∥ b)", "relative_intensity": 0, "raman_active": false, "kinetic_energy": "Zn 43%, Rh 27%, Y 20%"}, {"frequency_cm-1": 164, "symmetry": "Bu (⊥ b)", "relative_intensity": 13, "raman_active": false, "kinetic_energy": "Y 43%, Zn 37%"}, {"frequency_cm-1": 171, "symmetry": "Ag", "relative_intensity": null, "raman_active": true, "kinetic_energy": "Y 82%, O 18%"}, {"frequency_cm-1": 183, "symmetry": "Bu (⊥ b)", "relative_intensity": 20, "raman_active": false, "kinetic_energy": "Y 55%, Zn 22%"}, {"frequency_cm-1": 197, "symmetry": "Au (∥ b)", "relative_intensity": 0, "raman_active": false, "kinetic_energy": "Y 32%, Zn 31%, Rh 30%"}, {"frequency_cm-1": 209, "symmetry": "Bu (⊥ b)", "relative_intensity": 34, "raman_active": false, "kinetic_energy": "Zn 58%, Rh 27%"}, {"frequency_cm-1": 211, "symmetry": "Bg", "relative_intensity": null, "raman_active": true, "kinetic_energy": "Y 95%"}, {"frequency_cm-1": 212, "symmetry": "Bu (⊥ b)", "relative_intensity": 47, "raman_active": false, "kinetic_energy": "Zn 37%, Rh 25%, O 21%"}, {"frequency_cm-1": 217, "symmetry": "Au (∥ b)", "relative_intensity": 29, "raman_active": false, "kinetic_energy": "Rh 40%, O 28%, Zn 18%"}, {"frequency_cm-1": 230, "symmetry": "Au (∥ b)", "relative_intensity": 7, "raman_active": false, "kinetic_energy": "Zn 57%, Rh 30%"}, {"frequency_cm-1": 245, "symmetry": "Au (∥ b)", "relative_intensity": 25, "raman_active": false, "kinetic_energy": "O 46%, Y 36%"}, {"frequency_cm-1": 255, "symmetry": "Bu (⊥ b)", "relative_intensity": 11, "raman_active": false, "kinetic_energy": "Y 32%, Zn 28%, O 27%"}, {"frequency_cm-1": 257, "symmetry": "Bg", "relative_intensity": null, "raman_active": true, "kinetic_energy": "O 67%, Y 33%"}, {"frequency_cm-1": 260, "symmetry": "Au (∥ b)", "relative_intensity": 2, "raman_active": false, "kinetic_energy": "O 53%, Y 19%, Rh 18%"}, {"frequency_cm-1": 262, "symmetry": "Ag", "relative_intensity": null, "raman_active": true, "kinetic_energy": "O 89%"}, {"frequency_cm-1": 266, "symmetry": "Ag", "relative_intensity": null, "raman_active": true, "kinetic_energy": "O 80%, Y 20%"}, {"frequency_cm-1": 290, "symmetry": "Bg", "relative_intensity": null, "raman_active": true, "kinetic_energy": "O 96%"}, {"frequency_cm-1": 298, "symmetry": "Bu (⊥ b)", "relative_intensity": 2, "raman_active": false, "kinetic_energy": "O 87%"}, {"frequency_cm-1": 314, "symmetry": "Au (∥ b)", "relative_intensity": 0, "raman_active": false, "kinetic_energy": "O 93%"}, {"frequency_cm-1": 315, "symmetry": "Ag", "relative_intensity": null, "raman_active": true, "kinetic_energy": "O 99%"}, {"frequency_cm-1": 320, "symmetry": "Bu (⊥ b)", "relative_intensity": 6, "raman_active": false, "kinetic_energy": "O 49%, Rh 33%"}, {"frequency_cm-1": 326, "symmetry": "Bg", "relative_intensity": null, "raman_active": true, "kinetic_energy": "O 93%"}, {"frequency_cm-1": 355, "symmetry": "Au (∥ b)", "relative_intensity": 66, "raman_active": false, "kinetic_energy": "O 73%, Rh 22%"}, {"frequency_cm-1": 368, "symmetry": "Bu (⊥ b)", "relative_intensity": 13, "raman_active": false, "kinetic_energy": "O 83%"}, {"frequency_cm-1": 390, "symmetry": "Ag", "relative_intensity": null, "raman_active": true, "kinetic_energy": "O 99%"}, {"frequency_cm-1": 399, "symmetry": "Au (∥ b)", "relative_intensity": 6, "raman_active": false, "kinetic_energy": "O 85%"}, {"frequency_cm-1": 403, "symmetry": "Bg", "relative_intensity": null, "raman_active": true, "kinetic_energy": "O 93%"}, {"frequency_cm-1": 415, "symmetry": "Bu (⊥ b)", "relative_intensity": 61, "raman_active": false, "kinetic_energy": "O 87%"}, {"frequency_cm-1": 423, "symmetry": "Ag", "relative_intensity": null, "raman_active": true, "kinetic_energy": "O 95%"}, {"frequency_cm-1": 438, "symmetry": "Ag", "relative_intensity": null, "raman_active": true, "kinetic_energy": "O 98%"}, {"frequency_cm-1": 439, "symmetry": "Bg", "relative_intensity": null, "raman_active": true, "kinetic_energy": "O 97%"}, {"frequency_cm-1": 453, "symmetry": "Au (∥ b)", "relative_intensity": 0, "raman_active": false, "kinetic_energy": "O 95%"}, {"frequency_cm-1": 457, "symmetry": "Bu (⊥ b)", "relative_intensity": 100, "raman_active": false, "kinetic_energy": "O 80%, Rh 15%"}, {"frequency_cm-1": 471, "symmetry": "Au (∥ b)", "relative_intensity": 26, "raman_active": false, "kinetic_energy": "O 93%"}, {"frequency_cm-1": 484, "symmetry": "Bg", "relative_intensity": null, "raman_active": true, "kinetic_energy": "O 99%"}, {"frequency_cm-1": 503, "symmetry": "Bu (⊥ b)", "relative_intensity": 3, "raman_active": false, "kinetic_energy": "O 97%"}, {"frequency_cm-1": 519, "symmetry": "Ag", "relative_intensity": null, "raman_active": true, "kinetic_energy": "O 100%", "motion": "stretches Rh–O"}, {"frequency_cm-1": 535, "symmetry": "Ag", "relative_intensity": null, "raman_active": true, "kinetic_energy": "O 100%", "motion": "stretches Rh–O"}, {"frequency_cm-1": 537, "symmetry": "Bu (⊥ b)", "relative_intensity": 8, "raman_active": false, "kinetic_energy": "O 85%", "motion": "stretches Rh–O"}, {"frequency_cm-1": 538, "symmetry": "Au (∥ b)", "relative_intensity": 85, "raman_active": false, "kinetic_energy": "O 85%", "motion": "stretches Rh–O"}, {"frequency_cm-1": 539, "symmetry": "Bg", "relative_intensity": null, "raman_active": true, "kinetic_energy": "O 100%", "motion": "stretches Rh–O"}, {"frequency_cm-1": 558, "symmetry": "Bu (⊥ b)", "relative_intensity": 58, "raman_active": false, "kinetic_energy": "O 89%", "motion": "stretches Rh–O and Zn–O"}, {"frequency_cm-1": 561, "symmetry": "Bu (⊥ b)", "relative_intensity": 74, "raman_active": false, "kinetic_energy": "O 87%", "motion": "stretches Rh–O"}, {"frequency_cm-1": 563, "symmetry": "Au (∥ b)", "relative_intensity": 7, "raman_active": false, "kinetic_energy": "O 86%", "motion": "stretches Rh–O"}, {"frequency_cm-1": 593, "symmetry": "Au (∥ b)", "relative_intensity": 10, "raman_active": false, "kinetic_energy": "O 84%", "motion": "stretches Rh–O"}, {"frequency_cm-1": 597, "symmetry": "Bg", "relative_intensity": null, "raman_active": true, "kinetic_energy": "O 99%", "motion": "stretches Rh–O"}, {"frequency_cm-1": 607, "symmetry": "Bg", "relative_intensity": null, "raman_active": true, "kinetic_energy": "O 99%", "motion": "stretches Rh–O and Zn–O"}, {"frequency_cm-1": 631, "symmetry": "Ag", "relative_intensity": null, "raman_active": true, "kinetic_energy": "O 100%", "motion": "stretches Rh–O and Zn–O"}]}, "structure": {"cell": {"a": 5.297, "b": 5.68, "c": 9.204, "beta": 124.44}, "sites": [["Y", "4e", 0.2215, 0.0775, 0.747], ["Zn", "2a", 0, 0, 0], ["Rh", "2d", 0.5, 0, 0.5], ["O", "4e", 0.1266, 0.1917, 0.44], ["O", "4e", 0.2603, 0.7022, 0.4373], ["O", "4e", 0.3765, 0.0428, 0.2546]], "relaxed_in": "r²SCAN", "starting_structure": "a guess, made by putting other elements into another crystal's structure, and relaxing or resizing it with learned potentials"}, "ground_state": {"method": "r²SCAN", "program": "dft", "energy_above_hull_meV_per_atom": 39, "magnetic_order": "antiferromagnetic"}, "notes_on_the_results": {"notes": ["In r²SCAN the gap is under 0.3 eV, so the crystal was relaxed again in PBEsol+U, with a U of 3.5 eV on Rh. These results are for that crystal, and the structure that is given is the one from which it began. The new cell is 1.2% smaller, and its gap on the k-mesh is 0.59 eV.", "The second strongest line, at 538 cm⁻¹, is 85% as strong as the strongest, so a small error could make them change places.", "The Born charges, as means over directions and each element's atoms, are 3.99 for Y, 2.88 for Zn, 3.88 for Rh and −2.45 for O. A line's dipole needn't follow from the mean Born charges, since their principal values run from 2.02 to 4.94 for Rh and from −3.99 to −1.67 for O.", "The remaining notes are on the crystal's structure and ground state.", "Without a U, the gap in r²SCAN of a compound with moments on an open d shell can be several times too narrow.", "The ground state leaves out spin–orbit coupling, which is strong on Rh, and can change or remove the moments, and with them the order and any gap."]}, "run_times": {"this_property": ["PBEsol+U single point, 4 runs (40 atoms, spin-polarised): from 9 s (24 k-points) to 54 s (96 k-points) on 16 vCPUs, summing to 2.7 min.", "PBEsol+U search for the lowest filling of the orbitals (40 atoms, 9 k-points, spin-polarised, light settings): 5.0 min on 4 vCPUs (Intel Xeon).", "PBEsol+U relaxation (40 atoms, 48 k-points, spin-polarised, 6 steps): 55 s on 16 vCPUs (Intel Xeon).", "PBEsol+U single point with band energies, 3 runs (40 atoms, 96 k-points, spin-polarised): from 39 s (bands at 15 k-points) to 2.5 min (bands at 41 k-points) on 16 vCPUs (Intel Xeon), summing to 4.9 min.", "PBEsol+U DFPT Γ-point phonons, permittivity and Born charges with their ground state (40 atoms, 96 k-points, further k-points of its own for the field's response, spin-polarised): 38 min on 16 vCPUs (Intel Xeon).", "Together these used 13 vCPU-hours."]}}